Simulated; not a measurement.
{"formula": "Gd8Sn3O8", "space_group": "C2/m", "property": "magnetic ground state among collinear orders", "method": {"name": "r²SCAN", "program": "dft", "known_error": "On compounds whose moments are Gd's in our tests, it told rightly whether a magnet has a net moment or is an antiferromagnet in 74 of 88, and gave a net moment to 14 of the 68 antiferromagnets."}, "notes": ["The moments are spins alone, and a site's is that within a sphere whose radius is about 0.4 of its atom's shortest bond.", "A label such as Gd1 counts that element's sites, in the structure's order.", "The values with spin–orbit coupling rest on a further run, with no atom moved and the spins started along c. All the others leave it out.", "Without a U, r²SCAN can turn an insulating oxide or halide with moments into a metal.", "r²SCAN can choose the wrong magnetic order in a metal."], "caution": "Some of these results are doubtful; see the notes after them.", "values": {"magnetic_order": "antiferromagnetic", "kind_of_order_is_decided_in_this_method": false, "net_moment_μB_per_formula_unit": 0.0, "site_moments_μB": {"Gd1": [6.82, -6.82], "Gd2": [6.84, -6.84], "Gd3": [6.86, -6.86], "Gd4": [6.83, -6.83]}, "with_spin_orbit": {"sizes_of_spin_moments_μB": {"Gd": 6.8}}, "without_it_on_the_same_k_points": {"sizes_of_spin_moments_μB": {"Gd": 6.84}}, "list_of_orders": [{"order": "the ground state's order (spins opposed in all of the Gd2–Gd4 pairs at 3.57 Å, all of the Gd2–Gd2 pairs at 3.57 Å and all of the Gd3–Gd3 pairs at 3.57 Å)", "energy_meV_per_magnetic_atom": -6.4}, {"order": "spins opposed in all of the Gd2–Gd4 pairs at 3.57 Å, all of the Gd2–Gd2 pairs at 3.57 Å and none of the Gd3–Gd3 pairs at 3.57 Å", "energy_meV_per_magnetic_atom": -6.3}, {"order": "spins opposed in all of the Gd2–Gd4 pairs at 3.57 Å, none of the Gd2–Gd2 pairs at 3.57 Å and all of the Gd3–Gd3 pairs at 3.57 Å", "energy_meV_per_magnetic_atom": -5.9}, {"order": "parallel spins", "energy_meV_per_magnetic_atom": 0}]}, "structure": {"cell": {"a": 14.07, "b": 3.809, "c": 15, "beta": 111.19}, "sites": [["Gd", "4i", 0.1214, 0, 0.6476], ["Gd", "4i", 0.2814, 0, 0.9137], ["Gd", "4i", 0.3556, 0, 0.5762], ["Gd", "4i", 0.4484, 0, 0.1781], ["Sn", "2a", 0, 0, 0], ["Sn", "4i", 0.162, 0, 0.2499], ["O", "4i", 0.1212, 0, 0.794], ["O", "4i", 0.1684, 0, 0.5119], ["O", "4i", 0.2946, 0, 0.0676], ["O", "4i", 0.471, 0, 0.3673]], "relaxed_in": "r²SCAN", "starting_structure": "a guess, made by putting other elements into another crystal's structure, and relaxing or resizing it with learned potentials"}, "ground_state": {"method": "r²SCAN", "program": "dft", "energy_above_hull_meV_per_atom": 0}, "notes_on_the_results": {"notes": ["By their coarse meshes of k-points, the list's energies can be several meV off.", "The magnetic order is undecided, since the lowest states are too close to rank with confidence. One of them has a net moment of 14.2 μB per formula unit, and the values are for another. Spins are opposed in all of the Gd2–Gd4 pairs at 3.57 Å and in all of the Gd2–Gd2 pairs at 3.57 Å. The spins form alternating (001) layers, 1.0 to 2.4 Å apart.", "This is the lowest state found from 50 collinear starts. The list's distances and energies, per Gd, are from rougher runs with fewer k-points, on the structure relaxed from parallel spins. With the full k-points, and relaxed only where that promised a gain, this state lies 7.2 meV per Gd below parallel spins. Relaxing this order promised next to no gain, so its structure is the one to which the parallel start relaxed. The list leaves out further states, from −5.9 up."]}}